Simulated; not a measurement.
{"material": "F-43m AlAs(110) on Cmc2₁ BaMgF₄(010)", "family": "junctions of semiconductors and insulators", "design": {"substrate": "BaMgF4", "film": "AlAs", "fit": 1}, "method": "One abrupt interface between two stoichiometric slabs in vacuum, at 0 K, with the film strained to the substrate. Indices are on the axes of each space group's standard setting. Each crystal was relaxed beforehand in r²SCAN+rVV10 in VASP. The learned potential PET-MAD ranked its faces and endings, and with D3 chose the arrangement, and but for magnetic metals and some other magnets set the film's thinning and inner displacements and each slab's far face, which DFT holds as they are. r²SCAN+rVV10 in our DFT code (PAW, 480 eV, dipole correction) relaxed up to 6 Å on each side of the interface, and the same atoms of each slab alone, for up to three pairs of endings. The values are those of the pair with the highest work of separation less the cost of its two cuts, which is the potential's less what the bare slabs gain in DFT. Band edges are those of the unstrained bulk crystals in HSE06, plus any spin–orbit shift from r²SCAN in VASP, lined up by the atoms' potentials in each slab's middle, and followed to the interface along any field there.", "check_against_measurements": {"summary": "The valence offsets were compared with published measurements on 103 pairs, whatever face was measured, and the conduction offsets on 40, many of them derived from measured gaps. They were 0.91 and 0.93 eV off (root mean square). Half of the valence offsets were within 0.38 eV, but 19 missed by over 1 eV, and the worst by 3.9 eV. Sorted afterwards, those with a face that is said to be made neutral by a partly filled plane, or with a warning of a field, did no better than predicting no change, and those with a gap of over 6 eV were about 1.2 eV off. The work and the dipole are unchecked. About a fifth of the library was added after this comparison: most of its magnets, ordered alloys and semimetals, every crystal of over 24 atoms, and those with Pr, Nd or a noble gas.", "properties": {"valence offset": {"bar": "missed, with a mean error in a change of 0.92 eV, against a bar of 0.35 and 1.76 for predicting no change", "least_change_taken_as_resolved": "0.95 eV"}, "conduction offset": {"bar": "missed, with a mean error in a change of 0.70 eV, against a bar of 0.35 and 1.42 for predicting no change", "least_change_taken_as_resolved": "0.95 eV"}}}, "known_limit": "Our DFT code often warns that a k-mesh, which is shifted off Γ, lacks the crystal's symmetry. For 107 bulk crystals with that warning, the HSE06 gaps were within 0.1 eV of VASP's. Its effect on the slabs is untested.", "warnings": ["Nothing tests how far the two crystals would react in time, or whether this interface could be grown. Other faces, endings or oxygen contents can give very different values."], "substrate": {"formula": "BaMgF4", "space_group": "Cmc2_1", "lattice_lengths_A": [4.108, 14.245, 5.765], "face": "(010)", "cells_in_the_ending": 1, "outer_planes_before_relaxing": "F, F at 0.4 Å, Ba at 0.7 Å, MgF at 1.6 Å", "on_the_relaxed_bare_face": "each element's outermost atom lies at a depth of 0.0 Å for F, 0.9 Å for Ba and 1.4 Å for Mg", "hse06_gap_eV": 9.46, "r2scan_rvv10_gap_without_spin_orbit_coupling_eV": 8.11, "spin_orbit_coupling_included": true, "bare_ionisation_energy_eV": 10.19, "bare_electron_affinity_eV": 0.72}, "film": {"formula": "AlAs", "space_group": "F-43m", "lattice_lengths_A": [5.667, 5.667, 5.667], "face": "(110)", "cells_in_the_ending": 1, "outer_planes_before_relaxing": "AlAs, AlAs at 2.0 Å", "on_the_relaxed_bare_face": "each element's outermost atom lies at a depth of 0.0 Å for As and 0.7 Å for Al", "note": "The lattice lengths are the unstrained crystal's, and the bare levels the strained film's.", "hse06_gap_eV": 1.98, "r2scan_rvv10_gap_without_spin_orbit_coupling_eV": 1.76, "spin_orbit_coupling_included": true, "bare_ionisation_energy_eV": 5.83, "bare_electron_affinity_eV": 3.86}, "fit": "1 cell of AlAs(110) on 1 of BaMgF₄(010), with [1-10] along [100], in 23.7 Å² and 54 atoms; the film is strained by +2.5% and +1.7% in the plane and −1.0% along its normal", "values": {"valence_offset_eV": 6.12, "conduction_offset_eV": -1.36, "work_of_separation_J_per_m2": 0.92, "shortest_distance_across_A": 1.89, "interface_dipole_eV": 1.77, "alignment": "straddling (type I), with the lower conduction edge in AlAs and the higher valence edge in AlAs"}, "standard_errors": {}, "definitions": {"valence_offset_eV": "The film's valence edge less the substrate's.", "conduction_offset_eV": "The film's conduction edge less the substrate's.", "work_of_separation_J_per_m2": "The energy to part the interface into two relaxed slabs, with the film still strained.", "shortest_distance_across_A": "The shortest distance between an atom of the substrate and one of the film.", "interface_dipole_eV": "How far joining raises the film's levels against the substrate's, from where a common vacuum level puts them."}, "search": ["the learned potential PET-MAD, with D3's dispersion, relaxed 32 placings, and has a work of separation of 0.95 J/m² for this one", "BaMgF₄ ends, before relaxing and in one cell of its face, in F, F at 0.4 Å, Ba at 0.7 Å, MgF at 1.6 Å", "AlAs ends, before relaxing and in one cell of its face, in AlAs, AlAs at 2.0 Å"], "other_endings": [], "bonding": "shortest distance across 1.89 Å (Al–F, the film's atom first); contacts within 1.17 times their covalent radii and 0.7 Å of both atoms' shortest: Al–F 4.2 per nm² at 1.89 Å, As–Ba 4.2 per nm² at 3.26 Å", "structure": {"cell_A": [[4.108, 0.0, 0.0], [0.0, 5.765, 0.0], [0.0, 0.0, 51.2]], "symbols": "F F Ba Mg F F F F Mg Ba F F F F Ba Mg F F F F Mg Ba F F F F Ba Mg F F F F Mg Ba F F Al As Al As Al As Al As Al As Al As Al As Al As Al As", "substrate_atoms": 36, "positions_from_the_learned_potential_A": [[2.05, 4.31, 6.74], [2.05, 1.43, 7.11], [4.11, 2.89, 7.6], [2.06, 5.61, 8.18], [4.11, 5.57, 8.35], [2.05, 3.89, 9.26], [2.05, 0.96, 9.81], [0.0, 2.66, 10.64], [2.06, 2.69, 10.78], [0.0, 5.75, 11.61], [2.05, 4.2, 11.97], [2.05, 1.51, 12.34], [0.0, 4.4, 13.86], [4.11, 1.32, 14.23], [2.05, 2.87, 14.59], [0.0, 5.57, 15.41], [2.05, 5.54, 15.54], [0.0, 3.82, 16.34], [0.0, 0.94, 16.98], [2.05, 2.66, 17.78], [0.0, 2.69, 17.91], [2.05, 5.75, 18.73], [0.0, 4.2, 19.09], [4.11, 1.51, 19.46], [2.05, 4.4, 20.98], [2.05, 1.32, 21.35], [4.11, 2.89, 21.63], [2.05, 5.57, 22.56], [4.11, 5.55, 22.73], [2.05, 3.75, 23.41], [2.05, 0.92, 24.21], [0.0, 2.61, 25.0], [2.05, 2.72, 25.04], [4.11, 5.75, 25.83], [2.05, 4.36, 25.96], [2.05, 1.65, 26.89], [2.05, 2.66, 43.8], [4.1, 3.8, 44.46], [4.11, 5.11, 42.38], [2.05, 0.76, 42.29], [2.05, 2.25, 40.3], [4.1, 3.67, 40.33], [4.1, 5.11, 38.34], [2.04, 0.77, 38.34], [2.04, 2.23, 36.35], [4.1, 3.65, 36.35], [4.1, 5.11, 34.37], [2.04, 0.77, 34.37], [2.05, 2.23, 32.37], [4.1, 3.65, 32.42], [4.1, 5.1, 30.42], [2.05, 0.75, 30.39], [2.05, 2.45, 28.59], [4.11, 3.73, 28.45]], "relaxed_positions_A": [[2.05, 4.31, 6.74], [2.05, 1.43, 7.11], [4.11, 2.89, 7.6], [2.06, 5.61, 8.18], [4.11, 5.57, 8.35], [2.05, 3.89, 9.26], [2.05, 0.96, 9.81], [0.0, 2.66, 10.64], [2.06, 2.69, 10.78], [0.0, 5.75, 11.61], [2.05, 4.2, 11.97], [2.05, 1.51, 12.34], [0.0, 4.4, 13.86], [4.11, 1.32, 14.23], [2.05, 2.87, 14.59], [0.0, 5.57, 15.41], [2.05, 5.54, 15.54], [0.0, 3.82, 16.34], [0.0, 0.94, 16.98], [2.05, 2.66, 17.78], [0.0, 2.69, 17.91], [2.05, 5.75, 18.73], [0.0, 4.2, 19.09], [4.11, 1.51, 19.46], [2.05, 4.4, 20.98], [2.05, 1.32, 21.35], [4.11, 2.88, 21.69], [2.05, 5.57, 22.57], [4.11, 5.55, 22.71], [2.05, 3.73, 23.38], [2.05, 0.93, 24.2], [-0.0, 2.63, 24.94], [2.05, 2.72, 25.04], [4.11, 5.79, 25.89], [2.05, 4.4, 25.89], [2.05, 1.67, 26.86], [2.05, 2.66, 43.79], [4.11, 3.8, 44.45], [4.11, 5.11, 42.37], [2.06, 0.76, 42.28], [2.05, 2.25, 40.29], [4.11, 3.68, 40.32], [4.1, 5.12, 38.33], [2.05, 0.77, 38.33], [2.05, 2.23, 36.34], [4.1, 3.65, 36.34], [4.1, 5.12, 34.36], [2.05, 0.77, 34.36], [2.05, 2.23, 32.37], [4.1, 3.65, 32.4], [4.11, 5.1, 30.41], [2.05, 0.75, 30.37], [2.05, 2.44, 28.58], [4.11, 3.73, 28.42]], "largest_force_eV_per_A": 0.05}, "run_times": ["structure search with the learned potential PET-MAD and D3 (54 atoms): 99 s on 16 vCPUs (Intel Xeon).", "r²SCAN+rVV10 potentials and edges of a bulk crystal in our DFT code, 2 runs (2 to 12 atoms): 4 to 6 s each on 16 vCPUs (AMD EPYC).", "HSE06 band edges of a bulk crystal in our DFT code, 2 runs (2 to 12 atoms): 6 to 13 s each on 16 vCPUs (AMD EPYC).", "r²SCAN+rVV10 relaxation of a slab in our DFT code, 3 runs (18 to 54 atoms): 31 to 137 s each on 16 vCPUs (AMD EPYC).", "r²SCAN+rVV10 single point of a slab in our DFT code, 3 runs (18 to 54 atoms): 10 to 44 s each on 16 vCPUs (AMD EPYC, Intel Xeon)."]}